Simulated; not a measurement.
{"series": "Thermal ALD from Cu(dmap)2 and Al(C2H5)3", "what_changes": "the film or its face", "about": "These values are gathered from the members' own records, and the series may have further members that aren't given here. A pair of members is compared in the methods that have both. The methods disagree on it if two put it in opposite orders, each by more than any stated margin, and it's otherwise too close to tell if one is within that margin. Signs are counted likewise. A percentage is null where the mean size is within the margin. Agreement between methods doesn't show that they're right.", "quantities": [{"quantity": "the lowest temperature at which one dose of the precursor by itself leaves a C atom a nm² in broken ligands, in K", "methods_and_checks": ["Our own mean-field simulations of thermal ALD on one face of the film, every 25 °C from 50 to 650 °C, with rate constants from plane-wave DFT: rev-vdW-DF2's structures and vibrations, and each functional's single points. Doses are 10 Pa of the precursor for 2 s and 100 Pa of each co-reactant for 10 s. optB88-vdW is close kin to rev-vdW-DF2, and RPBE has no dispersion, which can give a molecule a false barrier to landing. The model has only the film's own surface and buries free carbon only where a quantity says so, so it can miss the decomposition that ends a real window. It assumes that by-products never return, so that an uphill cycle can run, that a dose of Si or B limits itself, and that just one layer of a compound film can react in a cycle, and mixes freely. It also assumes that H and a co-reactant's own species don't crowd the precursor's, though in DFT's layers they do. Many windows rest on that, so a note gives rev-vdW-DF2's value with shared crowding where it differs. Each cycle has its own list of steps, whose choice can change a carbon-bearing precursor's growth hundreds of times, and decide whether there is any. A full layer can jam, since a step's products need their whole size in it, which can give a false lack of growth. Growth can be very sensitive to those sizes: making one residue 7% smaller cut one cycle's a hundredfold, and giving fragments that differ only in H their own sizes, in place of one, moved some onsets by over 200 K, in several functionals alike. Growth counts as the film's where it's near its composition, the precursor doesn't go on depositing with its residues, and no one foreign solid stays favoured, with over one atom a nm² of its foreign elements on the face, through all the doses (in unlimited growth, the precursor's) of the last cycle, or of most of the last ones where they swing. One usually is after some dose, so a real film may be impure. Growth doesn't count as self-limited where a longer dose of the precursor, or of a co-reactant with Al or Zn, was found to raise the deposit steeply, to several layers. All four functionals put every checked deposition from a halide, a carbonyl or RuO4 too far uphill, by about half of its enthalpy's mean size, so a lack of growth, or etching, may be false even where they agree. This model missed our pass mark against published processes (70% of each outcome right, and temperatures within 50 K, better than guessing their median and 75% in order). So did an earlier version, whose cases guided its changes. It ran at its own doses, on flat faces, and is fitted to no case, but wasn't built blind to any. Growth counted, self-limited or not, at any temperature that the paper tried, unless one foreign solid stayed favoured. The figures are rev-vdW-DF2's. Its new cases are too few for a pass. Of 6 processes that grew the metal, it grew it in 3, but all of those are just old cases with one more dose. In 6 that grew an oxide or a nitride, it grew no metal, but nothing else either. For 7 precursors, its temperatures of decomposition were a mean 219 K from the published ones (42% of the absolute temperature; +162 K with its sign), or 120 K (23%; +40 K) if their carbon can become graphite, against 85 K for guessing their median. Many of the published ones are only upper bounds, and one is disputed. On the old cases, which are no test of the changes, it grew the metal in 19 of the 24 that did (RPBE in 4, and rev-vdW-DF2 in 2 if every adsorbate crowds every other), and wrongly in 3 of the 11 that didn't. It was off by 78 K (16%; +58 K) in 18 lowest reported temperatures of growth, against 47 K for guessing, and by 267 K (50%; +255 K) in 8 of decomposition, or 126 K (24%; +37 K) with graphite, against 86 K. Temperatures outside 50 to 650 °C count as those ends, and without graphite 9 of the 15 precursors didn't decompose below 650 °C. Most of the processes that grew the metal burn the ligands of Ru, Rh or Ir, and none confirms the model's growth from a chloride, or of a silicide or an aluminide. The model also missed our pass mark on published processes for Co, Cu, Ni, Pt, W and four nitrides, with no silicide or aluminide among them. They were listed beforehand, but the model was then changed after runs on closely related cycles, and a few weren't calculated. In rev-vdW-DF2 it grew the metal in 13 of 15 that did (7 if every adsorbate crowds every other, and 4 in RPBE), though two of those were only a Cu precursor's own decomposition. The count stayed at 13 until more of nitrogen's steps were added, which made it 14, but that came after these results had been seen, so the gain is no test. It grew the metal in just 2 of 12 more that had been set aside as poorer tests. It grew a conducting nitride in 2 of 10 that did, and only from 450 °C. Of 28 that gave an oxide, another nitride or nothing, it wrongly grew the conductor in 11 (4 with that crowding), and nothing in 14. With O₂ or O₃ as the only co-reactant, all 12 processes of Co, Cu, Ni and W really gave oxides, but it gave the metal in 7. It was off by a mean 122 K (23% of the absolute temperature; +89 K with its sign) in 11 lowest reported temperatures of growth, most of all on the nitrides, against 79 K for guessing their median. In 11 temperatures of decomposition, many only bounds and none on Cu or Ni, it was off by 264 K (51%; +264 K), or 135 K (26%; +84 K) with graphite, against 66 K. Those figures count as 650 °C the 2 that didn't grow below that, and the 7 that didn't decompose (1 with graphite)."], "members": [{"member": "η₂-CuAl(001)", "note": "None up to 923 K in RPBE. With shared crowding, 573 K. Any metal from the precursor by itself grows at this compound face's rates, though it would soon cover the face, so such growth may be false. As the precursor lands, a ligand already lets go of much of its hold on the metal, so its binding includes that, and its first barriers aren't those of the whole molecule. Whether a search finds such a form is partly chance, and can make similar precursors' binding differ by over 2 eV. The precursor's carbon has no sink in the model's main runs, so any that stays shuts the face, and limits the growth by assumption. A lack of deposition by the precursor alone, or a window's upper end, is therefore no sign that it's stable. In the other limit, if its carbon can also become graphite with no barrier, which may be too easy, the precursor alone first goes on depositing at 175 °C in rev-vdW-DF2. Only bare C atoms and chains become graphite, so any other fragments can jam the face, and delay that by over 100 K. Near or below the simulated amounts of O*, DFT's layers rebuild the face or react, so their saturation is unsure, and a real face may go on reacting.", "rev-vdW-DF2": 523.0, "r²SCAN+rVV10": 523.0, "optB88-vdW": 523.0}, {"member": "θ-CuAl₂(001)", "note": "Perhaps lower in RPBE. With shared crowding, 398 K. As the precursor lands, a ligand already lets go of much of its hold on the metal, so its binding includes that, and its first barriers aren't those of the whole molecule. Whether a search finds such a form is partly chance, and can make similar precursors' binding differ by over 2 eV. The precursor's carbon has no sink in the model's main runs, so any that stays shuts the face, and limits the growth by assumption. A lack of deposition by the precursor alone, or a window's upper end, is therefore no sign that it's stable. In the other limit, if its carbon can also become graphite with no barrier, which may be too easy, the precursor alone still stops up to 650 °C in rev-vdW-DF2. Other residues, or fragments that don't reach bare C, can still shut the face, so that is no sign of stability either. Near or below the simulated amounts of Cu*, dmap* and O*, DFT's layers rebuild the face or react, so their saturation is unsure, and a real face may go on reacting.", "rev-vdW-DF2": 423.0, "r²SCAN+rVV10": 423.0, "optB88-vdW": 448.0, "RPBE": 323.0}, {"member": "θ-CuAl₂(101)", "note": "None up to 923 K in RPBE. With shared crowding, none. As the precursor lands, a ligand already lets go of much of its hold on the metal, so its binding includes that, and its first barriers aren't those of the whole molecule. Whether a search finds such a form is partly chance, and can make similar precursors' binding differ by over 2 eV. The precursor's carbon has no sink in the model's main runs, so any that stays shuts the face, and limits the growth by assumption. A lack of deposition by the precursor alone, or a window's upper end, is therefore no sign that it's stable. In the other limit, if its carbon can also become graphite with no barrier, which may be too easy, the precursor alone still stops up to 650 °C in rev-vdW-DF2. Other residues, or fragments that don't reach bare C, can still shut the face, so that is no sign of stability either. Near or below the simulated amounts of Cu*, dmap* and O*, DFT's layers rebuild the face or react, so their saturation is unsure, and a real face may go on reacting.", "rev-vdW-DF2": 423.0, "r²SCAN+rVV10": 423.0, "optB88-vdW": 398.0}], "agreement": {"margin": 25.0, "all methods but RPBE": {"on_each_member's_sign": {"agree": 3, "disagree": 0}, "on_each_pair's_order": {"agree": 2, "disagree": 0, "too_close_to_tell": 1}}, "all methods": {"on_each_member's_sign": {"agree": 3, "disagree": 0}, "on_each_pair's_order": {"agree": 2, "disagree": 0, "too_close_to_tell": 1}}, "r²SCAN+rVV10 against rev-vdW-DF2": {"on_each_member's_sign": {"agree": 3, "disagree": 0}, "on_each_pair's_order": {"agree": 2, "disagree": 0, "too_close_to_tell": 1}, "mean_difference": 0.0, "mean_absolute_difference_as_percent_of_the_mean_size": 0.0, "mean_absolute_difference_in_changes_between_members_as_percent_of_their_mean_size": 0.0}, "optB88-vdW against rev-vdW-DF2": {"on_each_member's_sign": {"agree": 3, "disagree": 0}, "on_each_pair's_order": {"agree": 2, "disagree": 0, "too_close_to_tell": 1}, "mean_difference": 0.0, "mean_absolute_difference_as_percent_of_the_mean_size": 3.7, "mean_absolute_difference_in_changes_between_members_as_percent_of_their_mean_size": 50.0}}}, {"quantity": "the width of the film's window of self-limited growth up to 400 °C, in K (25 for each temperature in it)", "methods_and_checks": ["Our own mean-field simulations of thermal ALD on one face of the film, every 25 °C from 50 to 650 °C, with rate constants from plane-wave DFT: rev-vdW-DF2's structures and vibrations, and each functional's single points. Doses are 10 Pa of the precursor for 2 s and 100 Pa of each co-reactant for 10 s. optB88-vdW is close kin to rev-vdW-DF2, and RPBE has no dispersion, which can give a molecule a false barrier to landing. The model has only the film's own surface and buries free carbon only where a quantity says so, so it can miss the decomposition that ends a real window. It assumes that by-products never return, so that an uphill cycle can run, that a dose of Si or B limits itself, and that just one layer of a compound film can react in a cycle, and mixes freely. It also assumes that H and a co-reactant's own species don't crowd the precursor's, though in DFT's layers they do. Many windows rest on that, so a note gives rev-vdW-DF2's value with shared crowding where it differs. Each cycle has its own list of steps, whose choice can change a carbon-bearing precursor's growth hundreds of times, and decide whether there is any. A full layer can jam, since a step's products need their whole size in it, which can give a false lack of growth. Growth can be very sensitive to those sizes: making one residue 7% smaller cut one cycle's a hundredfold, and giving fragments that differ only in H their own sizes, in place of one, moved some onsets by over 200 K, in several functionals alike. Growth counts as the film's where it's near its composition, the precursor doesn't go on depositing with its residues, and no one foreign solid stays favoured, with over one atom a nm² of its foreign elements on the face, through all the doses (in unlimited growth, the precursor's) of the last cycle, or of most of the last ones where they swing. One usually is after some dose, so a real film may be impure. Growth doesn't count as self-limited where a longer dose of the precursor, or of a co-reactant with Al or Zn, was found to raise the deposit steeply, to several layers. All four functionals put every checked deposition from a halide, a carbonyl or RuO4 too far uphill, by about half of its enthalpy's mean size, so a lack of growth, or etching, may be false even where they agree. This model missed our pass mark against published processes (70% of each outcome right, and temperatures within 50 K, better than guessing their median and 75% in order). So did an earlier version, whose cases guided its changes. It ran at its own doses, on flat faces, and is fitted to no case, but wasn't built blind to any. Growth counted, self-limited or not, at any temperature that the paper tried, unless one foreign solid stayed favoured. The figures are rev-vdW-DF2's. Its new cases are too few for a pass. Of 6 processes that grew the metal, it grew it in 3, but all of those are just old cases with one more dose. In 6 that grew an oxide or a nitride, it grew no metal, but nothing else either. For 7 precursors, its temperatures of decomposition were a mean 219 K from the published ones (42% of the absolute temperature; +162 K with its sign), or 120 K (23%; +40 K) if their carbon can become graphite, against 85 K for guessing their median. Many of the published ones are only upper bounds, and one is disputed. On the old cases, which are no test of the changes, it grew the metal in 19 of the 24 that did (RPBE in 4, and rev-vdW-DF2 in 2 if every adsorbate crowds every other), and wrongly in 3 of the 11 that didn't. It was off by 78 K (16%; +58 K) in 18 lowest reported temperatures of growth, against 47 K for guessing, and by 267 K (50%; +255 K) in 8 of decomposition, or 126 K (24%; +37 K) with graphite, against 86 K. Temperatures outside 50 to 650 °C count as those ends, and without graphite 9 of the 15 precursors didn't decompose below 650 °C. Most of the processes that grew the metal burn the ligands of Ru, Rh or Ir, and none confirms the model's growth from a chloride, or of a silicide or an aluminide. The model also missed our pass mark on published processes for Co, Cu, Ni, Pt, W and four nitrides, with no silicide or aluminide among them. They were listed beforehand, but the model was then changed after runs on closely related cycles, and a few weren't calculated. In rev-vdW-DF2 it grew the metal in 13 of 15 that did (7 if every adsorbate crowds every other, and 4 in RPBE), though two of those were only a Cu precursor's own decomposition. The count stayed at 13 until more of nitrogen's steps were added, which made it 14, but that came after these results had been seen, so the gain is no test. It grew the metal in just 2 of 12 more that had been set aside as poorer tests. It grew a conducting nitride in 2 of 10 that did, and only from 450 °C. Of 28 that gave an oxide, another nitride or nothing, it wrongly grew the conductor in 11 (4 with that crowding), and nothing in 14. With O₂ or O₃ as the only co-reactant, all 12 processes of Co, Cu, Ni and W really gave oxides, but it gave the metal in 7. It was off by a mean 122 K (23% of the absolute temperature; +89 K with its sign) in 11 lowest reported temperatures of growth, most of all on the nitrides, against 79 K for guessing their median. In 11 temperatures of decomposition, many only bounds and none on Cu or Ni, it was off by 264 K (51%; +264 K), or 135 K (26%; +84 K) with graphite, against 66 K. Those figures count as 650 °C the 2 that didn't grow below that, and the 7 that didn't decompose (1 with graphite)."], "members": [{"member": "η₂-CuAl(001)", "note": "Any metal from the precursor by itself grows at this compound face's rates, though it would soon cover the face, so such growth may be false. As the precursor lands, a ligand already lets go of much of its hold on the metal, so its binding includes that, and its first barriers aren't those of the whole molecule. Whether a search finds such a form is partly chance, and can make similar precursors' binding differ by over 2 eV. The precursor's carbon has no sink in the model's main runs, so any that stays shuts the face, and limits the growth by assumption. A lack of deposition by the precursor alone, or a window's upper end, is therefore no sign that it's stable. In the other limit, if its carbon can also become graphite with no barrier, which may be too easy, the precursor alone first goes on depositing at 175 °C in rev-vdW-DF2. Only bare C atoms and chains become graphite, so any other fragments can jam the face, and delay that by over 100 K. At 150 °C in rev-vdW-DF2, where no growth is given, Cu starts to deposit within 200 more cycles, though perhaps not as the pure film. A functional was run so long at one temperature at most, so growth may start late at others too. In rev-vdW-DF2 at 250 to 300 °C a dose converts or removes nearly all of the main solid in the one layer within reach, so with a deeper reach it might go on. Near or below the simulated amounts of O*, DFT's layers rebuild the face or react, so their saturation is unsure, and a real face may go on reacting.", "rev-vdW-DF2": 0.0, "r²SCAN+rVV10": 0.0, "optB88-vdW": 0.0, "RPBE": 0.0}, {"member": "θ-CuAl₂(001)", "note": "As the precursor lands, a ligand already lets go of much of its hold on the metal, so its binding includes that, and its first barriers aren't those of the whole molecule. Whether a search finds such a form is partly chance, and can make similar precursors' binding differ by over 2 eV. The precursor's carbon has no sink in the model's main runs, so any that stays shuts the face, and limits the growth by assumption. A lack of deposition by the precursor alone, or a window's upper end, is therefore no sign that it's stable. In the other limit, if its carbon can also become graphite with no barrier, which may be too easy, the precursor alone still stops up to 650 °C in rev-vdW-DF2. Other residues, or fragments that don't reach bare C, can still shut the face, so that is no sign of stability either. Near or below the simulated amounts of Cu*, dmap* and O*, DFT's layers rebuild the face or react, so their saturation is unsure, and a real face may go on reacting.", "rev-vdW-DF2": 0.0, "r²SCAN+rVV10": 0.0, "optB88-vdW": 0.0, "RPBE": 0.0}, {"member": "θ-CuAl₂(101)", "note": "As the precursor lands, a ligand already lets go of much of its hold on the metal, so its binding includes that, and its first barriers aren't those of the whole molecule. Whether a search finds such a form is partly chance, and can make similar precursors' binding differ by over 2 eV. The precursor's carbon has no sink in the model's main runs, so any that stays shuts the face, and limits the growth by assumption. A lack of deposition by the precursor alone, or a window's upper end, is therefore no sign that it's stable. In the other limit, if its carbon can also become graphite with no barrier, which may be too easy, the precursor alone still stops up to 650 °C in rev-vdW-DF2. Other residues, or fragments that don't reach bare C, can still shut the face, so that is no sign of stability either. Near or below the simulated amounts of Cu*, dmap* and O*, DFT's layers rebuild the face or react, so their saturation is unsure, and a real face may go on reacting.", "rev-vdW-DF2": 0.0, "r²SCAN+rVV10": 0.0, "optB88-vdW": 0.0, "RPBE": 0.0}], "agreement": {"margin": 25.0, "all methods but RPBE": {"on_each_member's_sign": {"agree": 0, "disagree": 0, "too_close_to_tell": 3}, "on_each_pair's_order": {"agree": 0, "disagree": 0, "too_close_to_tell": 3}}, "all methods": {"on_each_member's_sign": {"agree": 0, "disagree": 0, "too_close_to_tell": 3}, "on_each_pair's_order": {"agree": 0, "disagree": 0, "too_close_to_tell": 3}}, "r²SCAN+rVV10 against rev-vdW-DF2": {"on_each_member's_sign": {"agree": 0, "disagree": 0, "too_close_to_tell": 3}, "on_each_pair's_order": {"agree": 0, "disagree": 0, "too_close_to_tell": 3}, "mean_difference": 0.0, "mean_absolute_difference_as_percent_of_the_mean_size": null, "mean_absolute_difference_in_changes_between_members_as_percent_of_their_mean_size": null}, "optB88-vdW against rev-vdW-DF2": {"on_each_member's_sign": {"agree": 0, "disagree": 0, "too_close_to_tell": 3}, "on_each_pair's_order": {"agree": 0, "disagree": 0, "too_close_to_tell": 3}, "mean_difference": 0.0, "mean_absolute_difference_as_percent_of_the_mean_size": null, "mean_absolute_difference_in_changes_between_members_as_percent_of_their_mean_size": null}, "RPBE against rev-vdW-DF2": {"on_each_member's_sign": {"agree": 0, "disagree": 0, "too_close_to_tell": 3}, "on_each_pair's_order": {"agree": 0, "disagree": 0, "too_close_to_tell": 3}, "mean_difference": 0.0, "mean_absolute_difference_as_percent_of_the_mean_size": null, "mean_absolute_difference_in_changes_between_members_as_percent_of_their_mean_size": null}}}]}